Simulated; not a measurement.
{"series": "Diffusion of B along the Σ11 (332)[1-10] symmetric tilt boundary of metals", "what_changes": "the host", "about": "These values are gathered from the members' own records, and the series may have further members that aren't given here. A pair of members is compared in the methods that have both. The methods disagree on it if two put it in opposite orders, each by more than any stated margin, and it's otherwise too close to tell if one is within that margin. Signs are counted likewise. A percentage is null where the mean size is within the margin. Agreement between methods doesn't show that they're right.", "quantities": [{"quantity": "activation energy in the easiest direction, in eV", "methods_and_checks": ["r²SCAN forms and saddles in the DFT code, from a learned potential's search, with the other methods as single points on those structures, scaled to their own lattices. They're at 0 K, with one defect in a small periodic cell. Each activation energy counts from the lowest state in its own cell, so a boundary that binds the mover can have a higher one than the crystal and still carry more. H, B, C, N and O were made to travel only as interstitials. This sort missed its lab check, of activation energies in metals. Differences between guests in one metal were off by 0.41 eV, or 148% of their measured size. Differences between metals' self-diffusion were off by 0.50 eV, or 54% of their measured size. Most guests' measurements are of the triple product, which includes segregation, and were compared with the route's top over the guest in the perfect crystal. The median of three of our higher-energy boundaries stood for a polycrystal. Each was taken in its easiest direction, though a real polycrystal needs the harder ones too."], "members": [{"member": "Mo (bcc)", "r²SCAN": 0.93, "PBEsol": 0.88, "RPBE": 0.83}, {"member": "W (bcc)", "r²SCAN": 1.05, "PBEsol": 1.05, "RPBE": 1.0}], "agreement": {"margin": 0.05, "all methods": {"on_each_member's_sign": {"agree": 2, "disagree": 0}, "on_each_pair's_order": {"agree": 1, "disagree": 0}}, "PBEsol against r²SCAN": {"on_each_member's_sign": {"agree": 2, "disagree": 0}, "on_each_pair's_order": {"agree": 1, "disagree": 0}, "mean_difference": -0.025, "mean_absolute_difference_as_percent_of_the_mean_size": 2.5, "mean_absolute_difference_in_changes_between_members_as_percent_of_their_mean_size": 41.7}, "RPBE against r²SCAN": {"on_each_member's_sign": {"agree": 2, "disagree": 0}, "on_each_pair's_order": {"agree": 1, "disagree": 0}, "mean_difference": -0.075, "mean_absolute_difference_as_percent_of_the_mean_size": 7.6, "mean_absolute_difference_in_changes_between_members_as_percent_of_their_mean_size": 41.7}}}, {"quantity": "segregation energy of the lowest state, in eV (negative where it's bound)", "methods_and_checks": ["r²SCAN forms and saddles in the DFT code, from a learned potential's search, with the other methods as single points on those structures, scaled to their own lattices. They're at 0 K, with one defect in a small periodic cell. Each activation energy counts from the lowest state in its own cell, so a boundary that binds the mover can have a higher one than the crystal and still carry more. H, B, C, N and O were made to travel only as interstitials. This sort missed its lab check, of activation energies in metals. Differences between guests in one metal were off by 0.41 eV, or 148% of their measured size. Differences between metals' self-diffusion were off by 0.50 eV, or 54% of their measured size. Most guests' measurements are of the triple product, which includes segregation, and were compared with the route's top over the guest in the perfect crystal. The median of three of our higher-energy boundaries stood for a polycrystal. Each was taken in its easiest direction, though a real polycrystal needs the harder ones too."], "members": [{"member": "Mo (bcc)", "r²SCAN": -2.37, "PBEsol": -2.34, "RPBE": -2.11}, {"member": "W (bcc)", "r²SCAN": -2.97, "PBEsol": -2.93, "RPBE": -2.74}], "agreement": {"margin": 0.05, "all methods": {"on_each_member's_sign": {"agree": 2, "disagree": 0}, "on_each_pair's_order": {"agree": 1, "disagree": 0}}, "PBEsol against r²SCAN": {"on_each_member's_sign": {"agree": 2, "disagree": 0}, "on_each_pair's_order": {"agree": 1, "disagree": 0}, "mean_difference": 0.035, "mean_absolute_difference_as_percent_of_the_mean_size": 1.3, "mean_absolute_difference_in_changes_between_members_as_percent_of_their_mean_size": 1.7}, "RPBE against r²SCAN": {"on_each_member's_sign": {"agree": 2, "disagree": 0}, "on_each_pair's_order": {"agree": 1, "disagree": 0}, "mean_difference": 0.245, "mean_absolute_difference_as_percent_of_the_mean_size": 9.2, "mean_absolute_difference_in_changes_between_members_as_percent_of_their_mean_size": 5.0}}}, {"quantity": "activation energy in the easiest direction less the perfect crystal's, in eV", "methods_and_checks": ["r²SCAN forms and saddles in the DFT code, from a learned potential's search, with the other methods as single points on those structures, scaled to their own lattices. They're at 0 K, with one defect in a small periodic cell. Each activation energy counts from the lowest state in its own cell, so a boundary that binds the mover can have a higher one than the crystal and still carry more. H, B, C, N and O were made to travel only as interstitials. This sort missed its lab check, of activation energies in metals. Differences between guests in one metal were off by 0.41 eV, or 148% of their measured size. Differences between metals' self-diffusion were off by 0.50 eV, or 54% of their measured size. Most guests' measurements are of the triple product, which includes segregation, and were compared with the route's top over the guest in the perfect crystal. The median of three of our higher-energy boundaries stood for a polycrystal. Each was taken in its easiest direction, though a real polycrystal needs the harder ones too."], "members": [{"member": "Mo (bcc)", "r²SCAN": -0.36, "PBEsol": -0.35, "RPBE": -0.37}, {"member": "W (bcc)", "r²SCAN": -0.65, "PBEsol": -0.56, "RPBE": -0.57}], "agreement": {"margin": 0.05, "all methods": {"on_each_member's_sign": {"agree": 2, "disagree": 0}, "on_each_pair's_order": {"agree": 1, "disagree": 0}}, "PBEsol against r²SCAN": {"on_each_member's_sign": {"agree": 2, "disagree": 0}, "on_each_pair's_order": {"agree": 1, "disagree": 0}, "mean_difference": 0.05, "mean_absolute_difference_as_percent_of_the_mean_size": 9.9, "mean_absolute_difference_in_changes_between_members_as_percent_of_their_mean_size": 27.6}, "RPBE against r²SCAN": {"on_each_member's_sign": {"agree": 2, "disagree": 0}, "on_each_pair's_order": {"agree": 1, "disagree": 0}, "mean_difference": 0.035, "mean_absolute_difference_as_percent_of_the_mean_size": 8.9, "mean_absolute_difference_in_changes_between_members_as_percent_of_their_mean_size": 31.0}}}, {"quantity": "activation energy of that mover's dilute flux in the easiest direction less the perfect crystal's, in eV (with the segregation energy counted)", "methods_and_checks": ["r²SCAN forms and saddles in the DFT code, from a learned potential's search, with the other methods as single points on those structures, scaled to their own lattices. They're at 0 K, with one defect in a small periodic cell. Each activation energy counts from the lowest state in its own cell, so a boundary that binds the mover can have a higher one than the crystal and still carry more. H, B, C, N and O were made to travel only as interstitials. This sort missed its lab check, of activation energies in metals. Differences between guests in one metal were off by 0.41 eV, or 148% of their measured size. Differences between metals' self-diffusion were off by 0.50 eV, or 54% of their measured size. Most guests' measurements are of the triple product, which includes segregation, and were compared with the route's top over the guest in the perfect crystal. The median of three of our higher-energy boundaries stood for a polycrystal. Each was taken in its easiest direction, though a real polycrystal needs the harder ones too."], "members": [{"member": "Mo (bcc)", "r²SCAN": -2.73, "PBEsol": -2.69, "RPBE": -2.49}, {"member": "W (bcc)", "r²SCAN": -3.62, "PBEsol": -3.49, "RPBE": -3.31}], "agreement": {"margin": 0.05, "all methods": {"on_each_member's_sign": {"agree": 2, "disagree": 0}, "on_each_pair's_order": {"agree": 1, "disagree": 0}}, "PBEsol against r²SCAN": {"on_each_member's_sign": {"agree": 2, "disagree": 0}, "on_each_pair's_order": {"agree": 1, "disagree": 0}, "mean_difference": 0.085, "mean_absolute_difference_as_percent_of_the_mean_size": 2.7, "mean_absolute_difference_in_changes_between_members_as_percent_of_their_mean_size": 10.1}, "RPBE against r²SCAN": {"on_each_member's_sign": {"agree": 2, "disagree": 0}, "on_each_pair's_order": {"agree": 1, "disagree": 0}, "mean_difference": 0.275, "mean_absolute_difference_as_percent_of_the_mean_size": 8.7, "mean_absolute_difference_in_changes_between_members_as_percent_of_their_mean_size": 7.9}}}]}